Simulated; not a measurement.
{"formula": "Ta15Nb", "space_group": "Cmmm", "property": "orbital make-up of the electronic states", "method": {"name": "r²SCAN, with Löwdin's projections of the states", "program": "our DFT code", "known_error": "In our tests on 61 crystals, our DFT code and VASP agreed within 0.05 eV on a centre and 1 point on a share nine times in ten, but another choice of orbitals often changes a share by 10 to 60% of itself, and typically moves a centre by 0.1 eV, or by 0.3 for an early metal's d and 0.7 for a metal's p."}, "notes": ["Our DFT code projects the states on free atoms' orbitals, made orthogonal by Löwdin's method, and our own script averages over energy, so counts and shares are approximate.", "A shell's centre is the mean energy of the middle 80% of its filled states, over all its element's atoms, and its marks are the means around their 10% and 90% points. Its count includes its share of the bonds, so a formally empty shell has one too.", "Energies are from the Fermi level, and states are counted down to −17 eV. A shell may have gaps between its marks, so its centre is a mean and needn't be a level. Weight in a distant band can pull a mark far out, and the centre too.", "Densities of states are of both spins, and are converged to about 5%, except beside narrow peaks and in dips. Those at the Fermi level are averaged over about 0.1 eV, so beside a steep edge they take in its tail.", "The rest of the states lies in shells that aren't named, such as most elements' outer s, or in no orbital, as between the atoms. Most metals' empty p shells aren't projected on, so their neighbours' counts and shares take in part of that weight.", "These states are calculated without spin–orbit coupling, which would split Ta 5d."], "values": {"filled_shells": {"Ta 5d": {"electrons_per_atom": 4.0, "centre_eV": -1.71, "lower_mark_eV": -3.7, "upper_mark_eV": -0.3}, "Nb 4d": {"electrons_per_atom": 4.4, "centre_eV": -1.68, "lower_mark_eV": -3.8, "upper_mark_eV": -0.3}}, "states_at_the_fermi_level_per_eV_per_atom": 1.27, "mean_states_per_eV_per_atom_in_ranges_from_the_fermi_level": {"−1.5 to 0 eV": 1.55, "−0.3 to 0 eV": 1.53, "0 to 0.3 eV": 1.05, "0 to 1.5 eV": 0.6}, "shares_at_the_fermi_level_percent": {"Ta 5d": 80, "Nb 4d": 5, "the rest": 15}, "states_at_the_fermi_level_per_eV_per_atom_of_its_element": {"Ta 5d": 1.08, "Nb 4d": 1.01}}, "structure": {"cell": {"a": 6.615, "b": 9.347, "c": 9.342}, "sites": [["Ta", "2a", 0, 0, 0], ["Ta", "2b", 0.5, 0, 0], ["Ta", "2c", 0.5, 0, 0.5], ["Ta", "4e", 0.25, 0.25, 0], ["Ta", "4f", 0.25, 0.25, 0.5], ["Ta", "8n", 0, 0.252, 0.2488], ["Ta", "8o", 0.2482, 0, 0.251], ["Nb", "2d", 0, 0, 0.5]], "relaxed_in": "r²SCAN", "starting_structure": "a guess, made by putting other elements into another crystal's structure, and relaxing or resizing it with learned potentials"}, "ground_state": {"method": "r²SCAN", "program": "our DFT code", "energy_above_hull_meV_per_atom": 9, "magnetic_order": "none"}, "notes_on_the_results": {"notes": ["Within 1.5 eV of the Fermi level the density of states, per eV and atom and averaged over about 0.1 eV, is highest (2.14) at −1.45 eV. It stays above half of that from −1.68 to +0.13 eV, which reaches beyond those 1.5 eV. Within 1.5 eV of the Fermi level it is lowest (0.26) at +1.40 eV."]}, "run_times": {"this_property": ["Our DFT code, r²SCAN single point with density of states (16 atoms, 196 k-points, 1,008-point k-mesh for the density of states): 46 s on 16 vCPUs (AMD EPYC)."]}}